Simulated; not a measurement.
{"material": "P-62m Pd₂Si(0001) on P-3m1 ZrSe₂(0001)", "family": "metals on semiconductors and insulators", "design": {"substrate": "ZrSe2", "film": "Pd2Si", "fit": 1}, "method": "One abrupt interface between two stoichiometric slabs in vacuum, at 0 K, with the film strained to the substrate. Indices are on the axes of each space group's standard setting. Each crystal was relaxed beforehand in r²SCAN+rVV10 in VASP. The learned potential PET-MAD ranked its faces and endings, and with D3 chose the arrangement, and but for magnetic metals and some other magnets set the film's thinning and inner displacements and each slab's far face, which DFT holds as they are. r²SCAN+rVV10 in our DFT code (PAW, 480 eV, dipole correction) relaxed up to 6 Å on each side of the interface, and the same atoms of each slab alone, for up to three pairs of endings. The values are those of the pair with the highest work of separation less the cost of its two cuts, which is the potential's less what the bare slabs gain in DFT. Band edges are those of the unstrained bulk crystals in HSE06, plus any spin–orbit shift from r²SCAN in VASP, lined up by the atoms' potentials in each slab's middle, and followed to the interface along any field there.", "check_against_measurements": {"summary": "The barriers were compared with published measurements on 249 pairs, whatever face was measured and with a pair's two barriers related by its measured gap, and were 0.45 eV off for electrons and 0.53 for holes (root mean square), with the largest misses on wide gaps. Their differences between two substrates under one metal beat predicting none, though for electrons only narrowly without the gaps of over 5 eV, but those between two metals on one substrate didn't: they were 0.44 eV off against 0.38, though 70% of those measured at 0.2 eV or more had the right sign. The works were compared with those of 62 pairs, mostly from liquid drops on ceramics or glass and then raised by 28% (the median by which the solid metals' calculated surface energies exceed their liquids' measured surface tensions), and were 0.76 J/m² too high on average, most of all on nitrides, SiC and diamond, and their differences were worse than predicting none (1.04 against 0.54 J/m²). The dipole is unchecked. Where two metals' barriers were calculated to differ by 0.65 eV or more, the measured difference was typically a third of that, so a ranking of metals is the calculation's, and may not hold in real contacts. The 25 electron barriers that were calculated at 0.6 eV or less, with 1.5 eV or more for holes, were 0.5 eV too low on average. About a fifth of the library was added after this comparison: most of its magnets, ordered alloys and semimetals, every crystal of over 24 atoms, and those with Pr, Nd or a noble gas. Eleven electron barriers with those metals, seven of them Cr's, were then 0.77 eV off, or 0.43 without Cr on BN, which was 2.2 eV too low. Three more were stopped unfinished.", "properties": {"electron barrier": {"bar": "missed, with an error in a change of substrate of 0.63 eV, against a bar of 0.40 and 1.31 for predicting no change", "least_change_taken_as_resolved": "0.65 eV"}, "hole barrier": {"bar": "missed, with an error in a change of substrate of 0.80 eV, against a bar of 0.40 and 1.71 for predicting no change", "least_change_taken_as_resolved": "0.8 eV"}}, "failed": {"a barrier's change between two metals on one substrate": "an error of 0.44 eV, against a bar of 0.40 and 0.38 for predicting no change", "work of separation": "an error in a change of 1.04 J/m², against a bar of 0.45 and 0.54 for predicting no change"}}, "known_limit": "Against measurements of liquid metals on crystals with a gap, this method's works of separation did worse than predicting no change. They are those of ideal, clean faces, and can be many times the measured ones, above all on diamond, SiC and nitrides.", "warnings": ["Nothing tests how far the two crystals would react in time, or whether this interface could be grown. Other faces, endings or oxygen contents can give very different values."], "caution": "Some of these results are doubtful; see the notes after them.", "substrate": {"formula": "ZrSe2", "space_group": "P-3m1", "lattice_lengths_A": [3.796, 3.796, 6.192], "face": "(0001)", "cells_in_the_ending": 1, "outer_planes_before_relaxing": "Se, Zr at 1.6 Å", "on_the_relaxed_bare_face": "each element's outermost atom lies at a depth of 0.0 Å for Se and 1.6 Å for Zr", "hse06_gap_eV": 0.85, "r2scan_rvv10_gap_without_spin_orbit_coupling_eV": 0.6, "spin_orbit_coupling_included": true, "bare_ionisation_energy_eV": 5.94, "bare_electron_affinity_eV": 5.1}, "film": {"formula": "Pd2Si", "space_group": "P-62m", "lattice_lengths_A": [6.466, 6.466, 3.492], "face": "(0001)", "cells_in_the_ending": 1, "outer_planes_before_relaxing": "Pd₃Si₂, Pd₃Si at 1.7 Å", "on_the_relaxed_bare_face": "each element's outermost atom lies at a depth of 0.0 Å for Pd and 0.3 Å for Si", "note": "The lattice lengths are the unstrained crystal's, and the bare levels the strained film's.", "bare_work_function_eV": 4.52}, "fit": "1 cell of Pd₂Si(0001) on 3 of ZrSe₂(0001), with [11-20] along [1-100], in 37.4 Å² and 72 atoms; the film is strained by +1.7% and +1.7% in the plane and −3.1% along its normal", "values": {"electron_barrier_eV": 0.15, "hole_barrier_eV": 0.69, "work_of_separation_J_per_m2": 1.07, "shortest_distance_across_A": 2.57, "interface_dipole_eV": -0.73}, "standard_errors": {"electron_barrier_eV": 0.2, "hole_barrier_eV": 0.2, "interface_dipole_eV": 0.2}, "definitions": {"electron_barrier_eV": "The substrate's conduction edge less the Fermi level.", "hole_barrier_eV": "The Fermi level less the substrate's valence edge.", "work_of_separation_J_per_m2": "The energy to part the interface into two relaxed slabs, with the film still strained.", "shortest_distance_across_A": "The shortest distance between an atom of the substrate and one of the film.", "interface_dipole_eV": "How far joining raises the film's levels against the substrate's, from where a common vacuum level puts them.", "standard_errors": "Rough allowances for tied endings, a field in a slab, charge in r²SCAN's bands or a semimetal's gap on the k-mesh. They aren't statistical, and leave out the method's own error."}, "search": ["the learned potential PET-MAD, with D3's dispersion, relaxed 32 placings of 2 pairs of endings, and has a work of separation of 1.20 J/m² for this one", "ZrSe₂ ends, before relaxing and in one cell of its face, in Se, Zr at 1.6 Å", "Pd₂Si ends, before relaxing and in one cell of its face, in Pd₃Si₂, Pd₃Si at 1.7 Å"], "other_endings": ["in the same DFT with Pd₂Si ending in Pd₃Si, Pd₃Si₂ at 1.7 Å, which ranks 0.12 J/m² behind: electron barrier 0.16 eV, hole barrier 0.68 eV, dipole −0.58 eV and work of separation 0.96 J/m², with a bare work function of 4.68 eV for Pd₂Si and Pd–Se nearest across (its joined cell's furthest atom, of Si, moved 0.18 Å; less sure, for charge in r²SCAN's own bands)"], "bonding": "shortest distance across 2.57 Å (Pd–Se, the film's atom first); contacts within 1.17 times their covalent radii and 0.7 Å of both atoms' shortest: Pd–Se 8.0 per nm² at 2.57 Å", "structure": {"cell_A": [[0.0, 6.575, 0.0], [-5.694, -3.287, 0.0], [0.0, 0.0, 50.4]], "symbols": "Se Zr Se Se Zr Se Se Zr Se Se Zr Se Se Zr Se Se Zr Se Se Zr Se Se Zr Se Se Zr Se Se Zr Se Se Zr Se Se Zr Se Pd Pd Pd Si Pd Pd Pd Si Si Pd Pd Pd Si Pd Pd Pd Si Si Pd Pd Pd Si Pd Pd Pd Si Si Pd Pd Pd Si Pd Pd Pd Si Si", "substrate_atoms": 36, "positions_from_the_learned_potential_A": [[-1.9, 1.1, 7.26], [-3.8, -0.01, 8.82], [-3.8, 2.19, 10.38], [-1.9, 1.1, 13.4], [-3.8, -0.0, 14.96], [-3.8, 2.19, 16.53], [-1.9, 1.1, 19.59], [-3.8, -0.0, 21.16], [-3.8, 2.19, 22.72], [-1.91, 1.11, 25.7], [-3.81, 0.01, 27.23], [-3.82, 2.21, 28.83], [-3.79, 4.38, 7.26], [-0.0, 6.57, 8.82], [-0.0, 2.19, 10.38], [-3.8, -2.19, 13.4], [0.0, 0.0, 14.96], [-0.0, 2.19, 16.53], [-3.8, -2.19, 19.59], [0.0, 0.0, 21.16], [-0.0, 2.19, 22.72], [-3.81, -2.17, 25.7], [-0.01, 0.02, 27.23], [-0.02, 2.22, 28.83], [-5.69, 1.1, 7.26], [-1.9, 3.28, 8.82], [-1.9, -1.09, 10.38], [-0.0, 4.38, 13.4], [-1.9, 3.29, 14.96], [-1.9, 5.48, 16.53], [-0.0, 4.38, 19.59], [-1.9, 3.29, 21.16], [-1.9, 5.48, 22.72], [-0.01, 4.4, 25.7], [-1.91, 3.3, 27.22], [-1.9, -1.09, 28.83], [-5.66, -2.95, 43.04], [-3.52, -0.09, 43.04], [-2.11, 3.2, 43.03], [-5.66, 1.15, 43.14], [-5.66, -0.64, 41.44], [-1.52, 5.33, 41.44], [-4.11, 2.04, 41.44], [-3.76, -2.14, 41.64], [-1.87, 1.15, 41.64], [-5.67, -2.85, 39.77], [-3.43, -0.15, 39.77], [-2.2, 3.14, 39.77], [-5.66, 1.15, 39.79], [-5.66, -0.61, 38.12], [-1.49, 5.31, 38.12], [-4.14, 2.02, 38.12], [-3.77, -2.14, 38.12], [-1.87, 1.15, 38.11], [-5.66, -2.85, 36.42], [-3.43, -0.15, 36.42], [-2.2, 3.15, 36.42], [-5.66, 1.15, 36.42], [-5.66, -0.6, 34.73], [-1.48, 5.31, 34.73], [-4.15, 2.02, 34.74], [-3.76, -2.14, 34.84], [-1.87, 1.15, 34.84], [-5.66, -2.9, 33.08], [-3.47, -0.12, 33.08], [-2.16, 3.16, 33.08], [-5.66, 1.15, 32.93], [-5.66, -0.7, 31.34], [-1.57, 5.35, 31.35], [-4.06, 2.07, 31.34], [-3.76, -2.14, 31.75], [-1.87, 1.15, 31.75]], "relaxed_positions_A": [[-1.9, 1.1, 7.26], [-3.8, -0.01, 8.82], [-3.8, 2.19, 10.38], [-1.9, 1.1, 13.4], [-3.8, 0.0, 14.96], [-3.8, 2.19, 16.53], [-1.9, 1.1, 19.59], [-3.8, 0.0, 21.16], [-3.8, 2.19, 22.72], [-1.9, 1.12, 25.69], [-3.8, 0.02, 27.23], [-3.8, 2.21, 28.83], [-3.79, 4.38, 7.26], [-0.0, 6.57, 8.82], [-0.0, 2.19, 10.38], [-3.8, -2.19, 13.4], [0.0, 0.0, 14.96], [0.0, 2.19, 16.53], [-3.8, -2.19, 19.59], [0.0, 0.0, 21.16], [0.0, 2.19, 22.72], [-3.79, -2.17, 25.69], [0.0, 0.02, 27.23], [0.0, 2.22, 28.83], [-5.69, 1.1, 7.26], [-1.9, 3.28, 8.82], [-1.9, -1.09, 10.38], [0.0, 4.38, 13.4], [-1.9, 3.29, 14.96], [-1.9, 5.48, 16.53], [0.0, 4.38, 19.59], [-1.9, 3.29, 21.16], [-1.9, 5.48, 22.72], [0.0, 4.41, 25.68], [-1.89, 3.31, 27.23], [-1.89, -1.08, 28.83], [-5.68, -2.96, 43.12], [-3.54, -0.1, 43.12], [-2.13, 3.19, 43.12], [-5.68, 1.14, 43.23], [-5.68, -0.65, 41.53], [-1.54, 5.32, 41.53], [-4.13, 2.03, 41.53], [-3.78, -2.15, 41.72], [-1.88, 1.14, 41.72], [-5.68, -2.85, 39.85], [-3.45, -0.15, 39.85], [-2.22, 3.13, 39.85], [-5.68, 1.14, 39.88], [-5.68, -0.62, 38.2], [-1.51, 5.3, 38.2], [-4.16, 2.02, 38.2], [-3.78, -2.15, 38.2], [-1.88, 1.14, 38.2], [-5.68, -2.86, 36.51], [-3.45, -0.15, 36.51], [-2.22, 3.14, 36.51], [-5.68, 1.14, 36.51], [-5.68, -0.6, 34.81], [-1.49, 5.3, 34.8], [-4.17, 2.01, 34.81], [-3.78, -2.15, 34.92], [-1.89, 1.14, 34.92], [-5.68, -2.91, 33.12], [-3.5, -0.12, 33.12], [-2.17, 3.16, 33.12], [-5.68, 1.14, 32.97], [-5.68, -0.73, 31.38], [-1.6, 5.36, 31.38], [-4.07, 2.07, 31.38], [-3.78, -2.15, 31.82], [-1.88, 1.14, 31.83]], "largest_force_eV_per_A": 0.007}, "notes_on_the_results": {"warnings": ["The Fermi level has reached r²SCAN's own conduction band, whose carriers hold it back, so the barriers are less sure. The edges are read just behind the relaxed atoms."]}, "run_times": ["structure search with the learned potential PET-MAD and D3 (72 atoms): 75 s on 16 vCPUs (Intel Xeon).", "r²SCAN+rVV10 potentials and edges of a bulk crystal in our DFT code (3 atoms): 6 s on 16 vCPUs (AMD EPYC).", "HSE06 band edges of a bulk crystal in our DFT code (3 atoms): 7 s on 16 vCPUs (AMD EPYC).", "r²SCAN+rVV10 relaxation of a slab in our DFT code, 5 runs (36 to 72 atoms): 53 to 419 s each on 16 vCPUs (AMD EPYC, Intel Xeon).", "r²SCAN+rVV10 single point of a slab in our DFT code, 5 runs (36 to 72 atoms): 53 to 378 s each on 16 vCPUs (Intel Xeon)."]}